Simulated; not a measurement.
{"formula": "YCu6Al5", "space_group": "Fddd", "property": "plasma frequency and Fermi velocity", "method": {"name": "r²SCAN", "program": "The DFT code and BoltzTraP2 26.3.1", "known_error": "In our tests on 28 metals, its plasma frequencies missed the measured ones by 13% in the median and were mostly too high, most of all in the magnets Fe and FeSn, at 1.7 and 2.6 times the measured."}, "notes": ["BoltzTraP2 interpolated the bands from 345 irreducible k-points. The sums over the Fermi surface are at 300 K, without spin–orbit coupling. The plasma frequency is Drude's, unscreened. All electrons are taken to have one mean free path λ, which isn't calculated. Correlations that make electrons heavier are left out."], "values": {"plasma_frequency_eV": 3.71, "rms_fermi_velocity_1e5_m_per_s": 6.53, "resistivity_times_mean_free_path_1e-16_ohm_m2": 24.4, "lowest_plasma_frequency_eV": 3.52, "highest_plasma_frequency_eV": 4.06, "resistivity_times_mean_free_path_along_best_axis_1e-16_ohm_m2": 19.5, "resistivity_times_mean_free_path_along_worst_axis_1e-16_ohm_m2": 28.1}, "structure": {"origin_choice": 2, "cell": {"a": 6.509, "b": 14.135, "c": 14.868}, "sites": [["Y", "8a", 0.125, 0.125, 0.125], ["Cu", "16d", 0.5, 0.5, 0.5], ["Cu", "32h", 0.0651, 0.0379, 0.3381], ["Al", "8b", 0.125, 0.125, 0.625], ["Al", "32h", 0.0765, 0.3303, 0.0382]], "relaxed_in": "r²SCAN", "starting_structure": "a guess, made by putting other elements into another crystal's structure, and relaxing or resizing it with learned potentials"}, "ground_state": {"method": "r²SCAN", "program": "dft", "energy_above_hull_meV_per_atom": 0, "magnetic_order": "none"}, "notes_on_the_results": {"notes": ["The plasma frequency is 4.06 eV along b, 3.53 along c and 3.52 along a, with a root mean square of 3.71. On their own k-mesh, these sums have 0.18 states per eV and atom at the Fermi level.", "The resistivity times λ is 19.5 × 10⁻¹⁶ Ω m² along b, 27.6 along a and 28.1 along c, with a harmonic mean of 24.4."]}, "run_times": {"this_property": ["r²SCAN single point with band energies, 5 runs (24 atoms, 160 k-points): from 13 s (bands at 57 k-points) to 2.8 min (bands at 345 k-points) on 16 vCPUs, summing to 6.6 min.", "BoltzTraP2, band interpolation and Boltzmann transport, 3 runs (24 atoms, 8 bands): from 5 s (57 irreducible k-points) to 8 s (345 irreducible k-points) on 4 vCPUs (AMD EPYC), summing to 18 s.", "Together these used 1.8 vCPU-hours."]}}